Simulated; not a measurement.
{"series": "Pairs of Si on a site of Hf with a defect on a site of Si in zircon-type HfSiO4, at the charge -1", "what_changes": "the partner", "about": "These values are gathered from the members' own records, and the series may have further members that aren't given here. A pair of members is compared in the methods that have both. The methods disagree on it if two put it in opposite orders, each by more than any stated margin, and it's otherwise too close to tell if one is within that margin. Signs are counted likewise. A percentage is null where the mean size is within the margin. Agreement between methods doesn't show that they're right.", "quantities": [{"quantity": "the relaxation volume with the Fermi level tied to the valence band's edge, in Å³", "methods_and_checks": ["Plane-wave PAW DFT, from supercells' stresses, with each method on its own lattice. Against measurements, and as a share of their mean size, HSE06 missed the volumes of 12 dopants in Si, Ge, GaAs and diamond by 20% on average, the pressure shifts of 16 levels in Si, Ge, GaAs and InP by 19%, and the traceless dipoles of 6 defects in Si and diamond by 26%, with every clear sign right. Most of those levels' shifts are largely the band's own. No other host was checked, and so no oxide or nitride."], "members": [{"member": "Al on a site of Si", "HSE06": -2.6, "DD-r²SCAN": -3.2, "r²SCAN": -3.1}, {"member": "B on a site of Si", "HSE06": -13.9, "DD-r²SCAN": -14.2, "r²SCAN": -14.3}, {"member": "P on a site of Si", "HSE06": 7.6, "DD-r²SCAN": 7.3, "r²SCAN": 7.4}], "agreement": {"margin": 0.7, "all methods": {"on_each_member's_sign": {"agree": 3, "disagree": 0}, "on_each_pair's_order": {"agree": 3, "disagree": 0}}, "DD-r²SCAN against HSE06": {"on_each_member's_sign": {"agree": 3, "disagree": 0}, "on_each_pair's_order": {"agree": 3, "disagree": 0}, "mean_difference": -0.4, "mean_absolute_difference_as_percent_of_the_mean_size": 5.0, "mean_absolute_difference_in_changes_between_members_as_percent_of_their_mean_size": 1.4}, "r²SCAN against HSE06": {"on_each_member's_sign": {"agree": 3, "disagree": 0}, "on_each_pair's_order": {"agree": 3, "disagree": 0}, "mean_difference": -0.367, "mean_absolute_difference_as_percent_of_the_mean_size": 4.6, "mean_absolute_difference_in_changes_between_members_as_percent_of_their_mean_size": 1.4}}}]}